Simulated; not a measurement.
{"formula": "Ta2Ru5B2As", "space_group": "P4/mbm", "property": "Bader charges", "method": {"name": "r²SCAN, with Bader's analysis of the density", "program": "our DFT code", "known_error": "In our tests on over 100 crystals, our DFT code's and VASP's mean charges of an element differed by 0.01 e in the median, and by about 0.3 e at most, in perchlorates, where our DFT code's match a calculation with all the electrons."}, "notes": ["Sites are numbered by element in the order of the structure's list, and are given only where an element's atoms differ by 0.05 e or more.", "A Bader charge is not an oxidation state: in a salt it's usually smaller, and in an alloy it also counts how the atoms share the space.", "Our own script averages the atoms' charges, and gives any maximum of the density on a bond between two like atoms of a non-metal or metalloid to those atoms.", "Electrons between the atoms, as in an electride, count as an atom's unless the density has a maximum there.", "The values leave out spin–orbit coupling."], "structure": {"cell": {"a": 9.268, "c": 2.96}, "sites": [["Ta", "4g", 0.1755, 0.6755, 0], ["Ru", "2c", 0, 0.5, 0.5], ["Ru", "8j", 0.0693, 0.2129, 0.5], ["B", "4g", 0.376, 0.876, 0], ["As", "2a", 0, 0, 0]], "relaxed_in": "r²SCAN", "starting_structure": "a guess, made by putting other elements into another crystal's structure, and relaxing or resizing it with learned potentials"}, "values": {"mean_charges_e": {"Ta": 1.43, "Ru": -0.43, "B": -0.29, "As": -0.1}, "charges_of_unlike_sites_e": {"Ru1": -0.48, "Ru2": -0.42}, "mean_basin_volumes_Å3": {"Ta": 12.9, "Ru": 14.7, "B": 7.2, "As": 13.5}}, "ground_state": {"method": "r²SCAN", "program": "our DFT code", "energy_above_hull_meV_per_atom": 0, "magnetic_order": "none"}, "run_times": {"this_property": ["Our DFT code, r²SCAN single point with Bader charges (20 atoms, 352 k-points): 48 s on 16 vCPUs (Intel Xeon)."]}}